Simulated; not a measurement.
{"series": "Adsorption of the compounds M(NEt2)4 on hydroxylated α-Al₂O₃(0001), with 15.3 bridging OH per nm²", "what_changes": "the central atom M", "about": "These values are gathered from the members' own records, and the series may have further members that aren't given here. A pair of members is compared in the methods that have both. The methods disagree on it if two put it in opposite orders, each by more than any stated margin, and it's otherwise too close to tell if one is within that margin. Signs are counted likewise. A percentage is null where the mean size is within the margin. Agreement between methods doesn't show that they're right.", "quantities": [{"quantity": "adsorption energy, in eV", "methods_and_checks": ["Plane-wave PAW DFT, with one adsorbate in a periodic slab's cell. A learned potential proposed the poses, r²SCAN+rVV10 relaxed the best, and the other functionals took its lowest structure, which they relaxed again on metals and left as it was elsewhere, so another form may be lower in them. Each value is for the lowest structure found in which the adsorbate stays whole, counted from the clean slab and the free adsorbate, and is negative for binding. A member that reacted in every start, or in effect in its lowest structure, is missing. Reactions weren't searched for and no barrier was calculated, so a member with no remark on a lower product may be only metastable too. Members can also differ in their cell, as each one's coverage shows, and unlike surfaces in their slab's thickness and in how fully they're ended."], "members": [{"member": "Ti(NEt2)4", "note": "0.7 per nm²; no bond to the surface; its class is unchecked against measurements", "r²SCAN+rVV10": -1.22, "rev-vdW-DF2": -1.0, "RPBE-D3": -1.32, "HSE06-D3": -1.32, "ωB97M-V": -1.35}, {"member": "Zr(NEt2)4", "note": "0.7 per nm²; no bond to the surface; its class is unchecked against measurements", "r²SCAN+rVV10": -1.21, "rev-vdW-DF2": -0.97, "RPBE-D3": -1.26, "HSE06-D3": -1.31, "ωB97M-V": -1.33}, {"member": "Hf(NEt2)4", "note": "0.7 per nm²; no bond to the surface; its class is unchecked against measurements", "r²SCAN+rVV10": -1.26, "rev-vdW-DF2": -1.05, "RPBE-D3": -1.35, "HSE06-D3": -1.41, "ωB97M-V": -1.4}], "agreement": {"margin": 0.05, "all methods": {"on_each_member's_sign": {"agree": 3, "disagree": 0}, "on_each_pair's_order": {"agree": 0, "disagree": 0, "too_close_to_tell": 3}}, "rev-vdW-DF2 against r²SCAN+rVV10": {"on_each_member's_sign": {"agree": 3, "disagree": 0}, "on_each_pair's_order": {"agree": 0, "disagree": 0, "too_close_to_tell": 3}, "mean_difference": 0.223, "mean_absolute_difference_as_percent_of_the_mean_size": 18.2, "mean_absolute_difference_in_changes_between_members_as_percent_of_their_mean_size": null}, "RPBE-D3 against r²SCAN+rVV10": {"on_each_member's_sign": {"agree": 3, "disagree": 0}, "on_each_pair's_order": {"agree": 0, "disagree": 0, "too_close_to_tell": 3}, "mean_difference": -0.08, "mean_absolute_difference_as_percent_of_the_mean_size": 6.5, "mean_absolute_difference_in_changes_between_members_as_percent_of_their_mean_size": null}, "HSE06-D3 against r²SCAN+rVV10": {"on_each_member's_sign": {"agree": 3, "disagree": 0}, "on_each_pair's_order": {"agree": 0, "disagree": 0, "too_close_to_tell": 3}, "mean_difference": -0.117, "mean_absolute_difference_as_percent_of_the_mean_size": 9.5, "mean_absolute_difference_in_changes_between_members_as_percent_of_their_mean_size": null}, "ωB97M-V against r²SCAN+rVV10": {"on_each_member's_sign": {"agree": 3, "disagree": 0}, "on_each_pair's_order": {"agree": 0, "disagree": 0, "too_close_to_tell": 3}, "mean_difference": -0.13, "mean_absolute_difference_as_percent_of_the_mean_size": 10.6, "mean_absolute_difference_in_changes_between_members_as_percent_of_their_mean_size": null}}}]}